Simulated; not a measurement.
{"formula": "BaTiV2O8", "space_group": "C2/m", "property": "elastic stiffness", "method": {"name": "r²SCAN, from the stresses under strains of about 1% with the atoms relaxed, at 0 K", "program": "dft", "known_error": "In our tests of r²SCAN on semiconductors and insulators without moments, the bulk modulus was typically 6% from the measured one (167 crystals), and the shear modulus 4%, mostly too high (57)."}, "notes": ["The constants are the independent ones, in Voigt's notation, with x along a and y in the plane of a and b.", "The first three moduli are a polycrystal's, as Hill's means of Reuss's and Voigt's bounds, and they give the sound speeds and the Debye temperature. The hydrostatic bulk modulus is a single crystal's, in the limit of zero pressure. The minimum conductivity is Cahill's estimate of what vibrations alone would carry in the same solid fully disordered, at high temperature, and isn't the crystal's.", "An elastically stable crystal can still have unstable vibrations.", "The remaining notes are on the crystal's structure and ground state.", "In our tests on thirteen oxides of pentavalent V, the gap in r²SCAN was from 13% narrower than the measured one to 30% wider, and more often wider."], "caution": "Some of these results are doubtful; see the notes after them.", "values": {"bulk_modulus_GPa": 54.6, "shear_modulus_GPa": 31.3, "young_modulus_GPa": 78.8, "poisson_ratio": 0.26, "elastically_stable": true, "elastic_constants_GPa": {"C11": 63.5, "C12": 41.4, "C13": 27.7, "C22": 167, "C23": 54.8, "C33": 110, "C44": 39.2, "C55": 25.8, "C66": 35.2, "C15": -18.7, "C25": -10.6, "C35": -4.1, "C46": -6.9}, "density_g_per_cm3": 3.74, "hydrostatic_bulk_modulus_GPa": 43.9, "bulk_modulus_bounds_GPa": [43.9, 65.4], "shear_modulus_bounds_GPa": [28.1, 34.5], "universal_anisotropy_index": 1.6, "bulk_over_shear_modulus": 1.75, "young_moduli_along_x_y_z_GPa": [40.9, 126, 87.7], "linear_compressibilities_along_x_y_z_per_TPa": [16.9, 1.07, 4.79], "longitudinal_sound_speed_km_per_s": 5.07, "transverse_sound_speed_km_per_s": 2.89, "mean_sound_speed_km_per_s": 3.21, "debye_temperature_K": 385, "minimum_lattice_thermal_conductivity_W_per_m_K": 0.98}, "structure": {"cell": {"a": 8.729, "b": 5.576, "c": 7.579, "beta": 93.56}, "sites": [["Ba", "2a", 0, 0, 0], ["Ti", "2c", 0, 0, 0.5], ["V", "4i", 0.369, 0, 0.7093], ["O", "4i", 0.2172, 0, 0.5583], ["O", "4i", 0.3131, 0, 0.9141], ["O", "8j", 0.0224, 0.2419, 0.3158]], "relaxed_in": "r²SCAN", "starting_structure": "a guess, made by putting other elements into another crystal's structure, and relaxing or resizing it with learned potentials"}, "ground_state": {"method": "r²SCAN", "program": "dft", "energy_above_hull_meV_per_atom": 0, "magnetic_order": "none"}, "notes_on_the_results": {"notes": ["The crystal is so anisotropic that its polycrystal's bulk modulus, and what follows from that, is only a rough guide."]}, "run_times": {"this_property": ["r²SCAN relaxation in a fixed cell for the elastic constants, 9 runs (12 atoms, 108 k-points): from 9 s (4 steps) to 18 s (5 steps) on 16 vCPUs (AMD EPYC), summing to 2.0 min."]}}